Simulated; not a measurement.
{"series": "Pairs of Be on a site of Si with a defect on a site of Si in 4H-SiC, at the charge 0", "what_changes": "the partner", "about": "These values are gathered from the members' own records, and the series may have further members that aren't given here. A pair of members is compared in the methods that have both. The methods disagree on it if two put it in opposite orders, each by more than any stated margin, and it's otherwise too close to tell if one is within that margin. Signs are counted likewise. A percentage is null where the mean size is within the margin. Agreement between methods doesn't show that they're right.", "quantities": [{"quantity": "the relaxation volume, in Å³", "methods_and_checks": ["Plane-wave PAW DFT, from supercells' stresses, with each method on its own lattice. Against measurements, and as a share of their mean size, HSE06 missed the volumes of 12 dopants in Si, Ge, GaAs and diamond by 20% on average, the pressure shifts of 16 levels in Si, Ge, GaAs and InP by 19%, and the traceless dipoles of 6 defects in Si and diamond by 26%, with every clear sign right. Most of those levels' shifts are largely the band's own. No other host was checked, and so no oxide or nitride."], "members": [{"member": "Al on a site of Si", "HSE06": 3.1, "DD-r²SCAN": 3.4, "r²SCAN": 2.5}, {"member": "As on a site of Si", "HSE06": 1.4, "DD-r²SCAN": 1.7, "r²SCAN": 1.4}, {"member": "B on a site of Si", "HSE06": -5.8, "DD-r²SCAN": -5.5, "r²SCAN": -6.0}, {"member": "Be on a site of Si", "HSE06": -0.5, "DD-r²SCAN": -0.2, "HSEsol": -0.8}, {"member": "Ga on a site of Si", "HSE06": 3.5, "DD-r²SCAN": 3.7, "HSEsol": 3.1}, {"member": "Mg on a site of Si", "HSE06": 5.8, "DD-r²SCAN": 6.4, "r²SCAN": 5.8, "HSEsol": 5.1}, {"member": "P on a site of Si", "HSE06": -3.0, "DD-r²SCAN": -2.7, "r²SCAN": -3.1}, {"member": "Sc on a site of Si", "HSE06": 6.8, "DD-r²SCAN": 7.0, "r²SCAN": 6.8, "HSEsol": 6.2}, {"member": "Ti on a site of Si", "HSE06": 4.0, "DD-r²SCAN": 4.4, "r²SCAN": 4.0}, {"member": "vanadium on a site of Si", "HSE06": 1.3, "DD-r²SCAN": 1.6, "r²SCAN": 1.3}], "agreement": {"margin": 0.7, "all methods": {"on_each_member's_sign": {"agree": 9, "disagree": 0, "too_close_to_tell": 1}, "on_each_pair's_order": {"agree": 41, "disagree": 0, "too_close_to_tell": 4}}, "DD-r²SCAN against HSE06": {"on_each_member's_sign": {"agree": 9, "disagree": 0, "too_close_to_tell": 1}, "on_each_pair's_order": {"agree": 41, "disagree": 0, "too_close_to_tell": 4}, "mean_difference": 0.32, "mean_absolute_difference_as_percent_of_the_mean_size": 9.1, "mean_absolute_difference_in_changes_between_members_as_percent_of_their_mean_size": 2.4}, "r²SCAN against HSE06": {"on_each_member's_sign": {"agree": 8, "disagree": 0}, "on_each_pair's_order": {"agree": 27, "disagree": 0, "too_close_to_tell": 1}, "mean_difference": -0.113, "mean_absolute_difference_as_percent_of_the_mean_size": 2.9, "mean_absolute_difference_in_changes_between_members_as_percent_of_their_mean_size": 3.9}, "HSEsol against HSE06": {"on_each_member's_sign": {"agree": 3, "disagree": 0, "too_close_to_tell": 1}, "on_each_pair's_order": {"agree": 6, "disagree": 0}, "mean_difference": -0.5, "mean_absolute_difference_as_percent_of_the_mean_size": 12.0, "mean_absolute_difference_in_changes_between_members_as_percent_of_their_mean_size": 5.8}}}]}